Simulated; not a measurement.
{"material": "P6₃/mmc Ti(0001) on Fm-3m MgS(100)", "family": "metals on semiconductors and insulators", "design": {"substrate": "MgS", "film": "Ti", "fit": 1}, "method": "One abrupt interface between two stoichiometric slabs in vacuum, at 0 K, with the film strained to the substrate. Indices are on the axes of each space group's standard setting. Each crystal was relaxed beforehand in r²SCAN+rVV10 in VASP. The learned potential PET-MAD ranked its faces and endings, and with D3 chose the arrangement, and but for magnetic metals and some other magnets set the film's thinning and inner displacements and each slab's far face, which DFT holds as they are. r²SCAN+rVV10 in our DFT code (PAW, 480 eV, dipole correction) relaxed up to 6 Å on each side of the interface, and the same atoms of each slab alone, for up to three pairs of endings. The values are those of the pair with the highest work of separation less the cost of its two cuts, which is the potential's less what the bare slabs gain in DFT. Band edges are those of the unstrained bulk crystals in HSE06, plus any spin–orbit shift from r²SCAN in VASP, lined up by the atoms' potentials in each slab's middle, and followed to the interface along any field there.", "check_against_measurements": {"summary": "The barriers were compared with published measurements on 249 pairs, whatever face was measured and with a pair's two barriers related by its measured gap, and were 0.45 eV off for electrons and 0.53 for holes (root mean square), with the largest misses on wide gaps. Their differences between two substrates under one metal beat predicting none, though for electrons only narrowly without the gaps of over 5 eV, but those between two metals on one substrate didn't: they were 0.44 eV off against 0.38, though 70% of those measured at 0.2 eV or more had the right sign. The works were compared with those of 62 pairs, mostly from liquid drops on ceramics or glass and then raised by 28% (the median by which the solid metals' calculated surface energies exceed their liquids' measured surface tensions), and were 0.76 J/m² too high on average, most of all on nitrides, SiC and diamond, and their differences were worse than predicting none (1.04 against 0.54 J/m²). The dipole is unchecked. Where two metals' barriers were calculated to differ by 0.65 eV or more, the measured difference was typically a third of that, so a ranking of metals is the calculation's, and may not hold in real contacts. The 25 electron barriers that were calculated at 0.6 eV or less, with 1.5 eV or more for holes, were 0.5 eV too low on average. About a fifth of the library was added after this comparison: most of its magnets, ordered alloys and semimetals, every crystal of over 24 atoms, and those with Pr, Nd or a noble gas. Eleven electron barriers with those metals, seven of them Cr's, were then 0.77 eV off, or 0.43 without Cr on BN, which was 2.2 eV too low. Three more were stopped unfinished.", "properties": {"electron barrier": {"bar": "missed, with an error in a change of substrate of 0.63 eV, against a bar of 0.40 and 1.31 for predicting no change", "least_change_taken_as_resolved": "0.65 eV"}, "hole barrier": {"bar": "missed, with an error in a change of substrate of 0.80 eV, against a bar of 0.40 and 1.71 for predicting no change", "least_change_taken_as_resolved": "0.8 eV"}}, "failed": {"a barrier's change between two metals on one substrate": "an error of 0.44 eV, against a bar of 0.40 and 0.38 for predicting no change", "work of separation": "an error in a change of 1.04 J/m², against a bar of 0.45 and 0.54 for predicting no change"}}, "known_limit": "Against measurements of liquid metals on crystals with a gap, this method's works of separation did worse than predicting no change. They are those of ideal, clean faces, and can be many times the measured ones, above all on diamond, SiC and nitrides. Our DFT code often warns that a k-mesh, which is shifted off Γ, lacks the crystal's symmetry. For 107 bulk crystals with that warning, the HSE06 gaps were within 0.1 eV of VASP's. Its effect on the slabs is untested.", "warnings": ["Nothing tests how far the two crystals would react in time, or whether this interface could be grown. Other faces, endings or oxygen contents can give very different values."], "substrate": {"formula": "MgS", "space_group": "Fm-3m", "lattice_lengths_A": [5.18, 5.18, 5.18], "face": "(100)", "cells_in_the_ending": 1, "outer_planes_before_relaxing": "MgS, MgS at 2.6 Å", "on_the_relaxed_bare_face": "each element's outermost atom lies at a depth of 0.0 Å for S and 0.2 Å for Mg", "hse06_gap_eV": 3.83, "r2scan_rvv10_gap_without_spin_orbit_coupling_eV": 3.46, "spin_orbit_coupling_included": false, "bare_ionisation_energy_eV": 5.99, "bare_electron_affinity_eV": 2.16}, "film": {"formula": "Ti", "space_group": "P6_3/mmc", "lattice_lengths_A": [2.93, 2.93, 4.638], "face": "(0001)", "cells_in_the_ending": 1, "outer_planes_before_relaxing": "Ti, Ti at 2.3 Å", "note": "The lattice lengths are the unstrained crystal's, and the bare levels the strained film's.", "bare_work_function_eV": 4.68}, "fit": "9 cells of Ti(0001) on 5 of MgS(100), with [1-100] along [001], in 67.1 Å² and 115 atoms; the film is strained by +2.1% and −1.8% in the plane and −0.2% along its normal", "values": {"electron_barrier_eV": 0.11, "hole_barrier_eV": 3.72, "work_of_separation_J_per_m2": 1.75, "shortest_distance_across_A": 2.61, "interface_dipole_eV": 2.41}, "standard_errors": {}, "definitions": {"electron_barrier_eV": "The substrate's conduction edge less the Fermi level.", "hole_barrier_eV": "The Fermi level less the substrate's valence edge.", "work_of_separation_J_per_m2": "The energy to part the interface into two relaxed slabs, with the film still strained.", "shortest_distance_across_A": "The shortest distance between an atom of the substrate and one of the film.", "interface_dipole_eV": "How far joining raises the film's levels against the substrate's, from where a common vacuum level puts them."}, "search": ["the learned potential PET-MAD, with D3's dispersion, relaxed 32 placings, and has a work of separation of 2.17 J/m² for this one", "MgS ends, before relaxing and in one cell of its face, in MgS, MgS at 2.6 Å", "Ti ends, before relaxing and in one cell of its face, in Ti, Ti at 2.3 Å"], "other_endings": [], "bonding": "shortest distance across 2.61 Å (Ti–S, the film's atom first); contacts within 1.17 times their covalent radii and 0.7 Å of both atoms' shortest: Ti–S 19.4 per nm² at 2.61–2.89 Å, Ti–Mg 20.9 per nm² at 2.86–3.33 Å", "structure": {"cell_A": [[3.663, 3.663, 0.0], [-10.989, 7.326, 0.0], [0.0, 0.0, 40.32]], "symbols": "Mg S Mg S Mg S Mg S Mg S Mg S Mg S Mg S Mg S Mg S Mg S Mg S Mg S Mg S Mg S Mg S Mg S Mg S Mg S Mg S Mg S Mg S Mg S Mg S Mg S Mg S Mg S Mg S Mg S Mg S Mg S Mg S Mg S Mg S Mg S Ti Ti Ti Ti Ti Ti Ti Ti Ti Ti Ti Ti Ti Ti Ti Ti Ti Ti Ti Ti Ti Ti Ti Ti Ti Ti Ti Ti Ti Ti Ti Ti Ti Ti Ti Ti Ti Ti Ti Ti Ti Ti Ti Ti Ti", "substrate_atoms": 70, "positions_from_the_learned_potential_A": [[-7.33, 7.32, 6.82], [-5.5, 9.15, 6.63], [-5.49, 9.16, 9.25], [-7.33, 10.99, 9.32], [-7.33, 7.33, 11.89], [-5.49, 9.16, 11.89], [-5.49, 9.16, 14.48], [-3.66, 7.33, 14.48], [-7.33, 7.33, 17.07], [-5.49, 9.16, 17.07], [-5.49, 9.17, 19.6], [-7.31, 7.32, 19.68], [-7.29, 7.34, 22.11], [-5.5, 9.24, 22.38], [-3.67, 3.66, 6.82], [-1.83, 5.49, 6.63], [-1.83, 5.49, 9.25], [-3.66, 7.32, 9.32], [-3.66, 3.66, 11.89], [-1.83, 5.49, 11.89], [-1.83, 5.49, 14.48], [-0.0, 3.66, 14.48], [-3.66, 3.66, 17.07], [-1.83, 5.49, 17.07], [-1.83, 5.49, 19.61], [-3.67, 3.66, 19.74], [-3.66, 3.67, 22.19], [-1.82, 5.51, 22.52], [-3.67, 7.32, 6.82], [-5.5, 5.49, 6.63], [-5.49, 5.49, 9.25], [-7.33, 7.32, 9.32], [-3.66, 7.33, 11.89], [-5.49, 5.49, 11.89], [-5.49, 5.49, 14.48], [-3.66, 3.66, 14.48], [-3.66, 7.33, 17.07], [-5.49, 5.49, 17.07], [-5.5, 5.49, 19.6], [-3.66, 7.31, 19.73], [-3.72, 7.32, 22.19], [-5.56, 5.5, 22.49], [3.66, 3.66, 6.82], [-9.16, 9.15, 6.63], [-9.16, 9.16, 9.25], [-0.0, 3.66, 9.32], [0.0, 0.0, 11.89], [-9.16, 9.16, 11.89], [1.83, 1.83, 14.48], [-7.33, 7.33, 14.48], [0.0, 0.0, 17.07], [-9.16, 9.16, 17.07], [-9.15, 9.17, 19.6], [-0.0, 0.02, 19.68], [0.02, 0.04, 22.11], [-9.07, 9.15, 22.4], [-0.0, 3.66, 6.82], [-1.83, 1.83, 6.63], [-1.83, 1.83, 9.25], [-3.66, 3.66, 9.32], [0.0, 3.66, 11.89], [-1.83, 1.83, 11.89], [-1.83, 1.83, 14.48], [-7.33, 10.99, 14.48], [0.0, 3.66, 17.07], [-1.83, 1.83, 17.07], [-1.84, 1.83, 19.6], [-0.01, 3.66, 19.74], [-0.01, 3.61, 22.2], [-1.83, 1.77, 22.49], [-6.8, 8.68, 33.69], [-5.13, 8.32, 31.52], [-6.82, 8.66, 29.17], [-5.17, 8.43, 26.84], [-6.88, 8.79, 24.56], [2.15, 3.39, 33.69], [-7.16, 10.35, 31.52], [2.13, 3.36, 29.17], [-7.2, 10.43, 26.83], [2.01, 3.42, 24.48], [-9.65, 7.86, 33.69], [-7.98, 7.5, 31.52], [-9.67, 7.84, 29.17], [-7.9, 7.46, 26.82], [-9.55, 7.79, 24.58], [0.11, 5.42, 33.69], [-1.87, 1.4, 31.52], [0.1, 5.4, 29.17], [-1.94, 1.38, 26.84], [0.06, 5.42, 24.49], [-0.7, 2.57, 33.69], [0.98, 2.21, 31.52], [-0.72, 2.55, 29.17], [1.08, 2.18, 26.84], [-0.72, 2.47, 24.77], [-5.58, 3.79, 33.69], [-3.91, 3.43, 31.52], [-5.6, 3.77, 29.17], [-3.94, 3.4, 26.87], [-5.58, 3.72, 24.49], [-2.74, 4.61, 33.69], [-1.06, 4.25, 31.52], [-2.75, 4.59, 29.17], [-1.02, 4.27, 26.88], [-2.73, 4.6, 24.76], [-7.62, 5.83, 33.69], [-5.94, 5.47, 31.52], [-7.64, 5.81, 29.17], [-5.97, 5.4, 26.84], [-7.58, 5.68, 24.48], [-4.77, 6.64, 33.69], [-3.09, 6.28, 31.52], [-4.79, 6.62, 29.17], [-3.08, 6.31, 26.88], [-4.88, 6.62, 24.77]], "relaxed_positions_A": [[-7.33, 7.32, 6.82], [-5.5, 9.15, 6.63], [-5.49, 9.16, 9.25], [-7.33, 10.99, 9.32], [-7.33, 7.33, 11.89], [-5.49, 9.16, 11.89], [-5.49, 9.16, 14.48], [-3.66, 7.33, 14.48], [-7.33, 7.33, 17.07], [-5.49, 9.16, 17.07], [-5.49, 9.16, 19.68], [-7.31, 7.32, 19.62], [-7.3, 7.36, 22.13], [-5.48, 9.21, 22.28], [-3.67, 3.66, 6.82], [-1.83, 5.49, 6.63], [-1.83, 5.49, 9.25], [-3.66, 7.32, 9.32], [-3.66, 3.66, 11.89], [-1.83, 5.49, 11.89], [-1.83, 5.49, 14.48], [0.0, 3.66, 14.48], [-3.66, 3.66, 17.07], [-1.83, 5.49, 17.07], [-1.82, 5.5, 19.71], [-3.66, 3.66, 19.68], [-3.64, 3.68, 22.19], [-1.81, 5.52, 22.44], [-3.67, 7.32, 6.82], [-5.5, 5.49, 6.63], [-5.49, 5.49, 9.25], [-7.33, 7.32, 9.32], [-3.66, 7.33, 11.89], [-5.49, 5.49, 11.89], [-5.49, 5.49, 14.48], [-3.66, 3.66, 14.48], [-3.66, 7.33, 17.07], [-5.49, 5.49, 17.07], [-5.51, 5.48, 19.71], [-3.66, 7.3, 19.67], [-3.75, 7.31, 22.19], [-5.56, 5.49, 22.42], [3.66, 3.66, 6.82], [-9.16, 9.15, 6.63], [-9.16, 9.16, 9.25], [-0.0, 3.66, 9.32], [0.0, 0.0, 11.89], [-9.16, 9.16, 11.89], [1.83, 1.83, 14.48], [-7.33, 7.33, 14.48], [0.0, 0.0, 17.07], [-9.16, 9.16, 17.07], [-9.15, 9.16, 19.69], [-0.0, 0.01, 19.63], [0.05, 0.02, 22.14], [-9.09, 9.16, 22.31], [-0.0, 3.66, 6.82], [-1.83, 1.83, 6.63], [-1.83, 1.83, 9.25], [-3.66, 3.66, 9.32], [0.0, 3.66, 11.89], [-1.83, 1.83, 11.89], [-1.83, 1.83, 14.48], [-7.33, 10.99, 14.48], [0.0, 3.66, 17.07], [-1.83, 1.83, 17.07], [-1.84, 1.81, 19.72], [-0.02, 3.66, 19.68], [-0.02, 3.58, 22.2], [-1.83, 1.76, 22.42], [-6.81, 8.69, 33.67], [-5.13, 8.34, 31.5], [-6.83, 8.67, 29.14], [-5.18, 8.42, 26.84], [-6.82, 8.8, 24.59], [2.15, 3.4, 33.67], [-7.17, 10.37, 31.5], [2.13, 3.38, 29.14], [-7.23, 10.43, 26.77], [1.99, 3.43, 24.47], [-9.66, 7.88, 33.67], [-7.98, 7.52, 31.5], [-9.67, 7.86, 29.14], [-7.9, 7.45, 26.76], [-9.56, 7.87, 24.62], [0.11, 5.44, 33.67], [-1.87, 1.42, 31.5], [0.09, 5.42, 29.14], [-1.97, 1.35, 26.83], [0.05, 5.43, 24.46], [-0.7, 2.59, 33.67], [0.97, 2.23, 31.5], [-0.72, 2.57, 29.14], [1.06, 2.18, 26.85], [-0.75, 2.52, 24.8], [-5.59, 3.81, 33.67], [-3.91, 3.45, 31.5], [-5.6, 3.79, 29.14], [-3.92, 3.43, 26.81], [-5.58, 3.73, 24.46], [-2.74, 4.62, 33.67], [-1.06, 4.27, 31.5], [-2.76, 4.6, 29.14], [-1.05, 4.3, 26.87], [-2.71, 4.63, 24.72], [-7.62, 5.84, 33.67], [-5.94, 5.49, 31.5], [-7.64, 5.82, 29.14], [-6.01, 5.38, 26.83], [-7.59, 5.66, 24.47], [-4.77, 6.66, 33.67], [-3.1, 6.3, 31.5], [-4.79, 6.64, 29.14], [-3.07, 6.31, 26.87], [-4.85, 6.6, 24.79]], "largest_force_eV_per_A": 0.034}, "run_times": ["structure search with the learned potential PET-MAD and D3 (115 atoms): 144 s on 16 vCPUs (AMD EPYC).", "r²SCAN+rVV10 potentials and edges of a bulk crystal in our DFT code (2 atoms): 3 s on 16 vCPUs (AMD EPYC).", "HSE06 band edges of a bulk crystal in our DFT code (2 atoms): 4 s on 16 vCPUs (AMD EPYC).", "r²SCAN+rVV10 relaxation of a slab in our DFT code, 3 runs (45 to 115 atoms): 44 to 557 s each on 16 vCPUs (AMD EPYC).", "r²SCAN+rVV10 single point of a slab in our DFT code, 3 runs (45 to 115 atoms): 54 to 495 s each on 16 vCPUs (AMD EPYC, Intel Xeon)."]}